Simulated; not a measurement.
{"formula": "Ba2SnTe2S2", "space_group": "P2_1/m", "property": "Seebeck coefficient against doping and temperature", "of": {"carriers": "electrons"}, "method": {"name": "Boltzmann equation at a constant relaxation time, on HSE06's bands with spin–orbit coupling, as our own script fitted them to its levels and r²SCAN's", "program": "The DFT code and BoltzTraP2 26.3.1", "known_error": "In our tests on 16 doped crystals with gaps under 1 eV in r²SCAN, it missed 66 measured coefficients by 20 μV/K in the median, and nine in ten by under 70. Our checks add no k-points between the lines that a note describes, so a value can occasionally be off by several times what they show, above all where many bands cross near an edge, as in a supercell."}, "notes": ["Each mass is that of one parabolic band with as many electrons and the same conductivity or Seebeck coefficient.", "The values without an axis are for grains of all orientations side by side. In so low a symmetry the axes are the conductivity's principal ones, which are found anew at each doping and temperature.", "While one sign of carrier conducts, the coefficient depends on how the relaxation time changes with energy, and not on its length. The second set of values has scattering in proportion to the density of states, which in doped crystals missed measurements by more, nearly always falling short, and sometimes had the wrong sign.", "Doping only moves the Fermi level in the static crystal's bands, which is crude at 10²¹ per cm³. Phonon drag and polarons are left out, and whether the crystal can be so doped or so heated isn't calculated.", "The remaining notes are on the crystal's structure and ground state.", "Without spin–orbit coupling, a narrow gap in r²SCAN+rVV10 of a compound of Sb, Te, Hg or Tl can be too wide as well as too narrow."], "caution": "Some of these results are doubtful; see the notes after them.", "values": {"net_doping_per_cm3": [1e+18, 1e+19, 1e+20, 1e+21], "seebeck_coefficient_microvolt_per_K": {"300 K": [-413, -222, -78, -32], "600 K": [-512, -317, -145, -60], "900 K": [-577, -381, -200, -83]}, "seebeck_coefficient_with_scattering_by_density_of_states_microvolt_per_K": {"300 K": [-364, -176, -43, 14], "600 K": [-451, -257, -87, -5], "900 K": [-504, -308, -127, -24]}, "seebeck_coefficient_by_axis_microvolt_per_K": {"best conducting": {"300 K": [-415, -224, -80, -35], "600 K": [-515, -320, -148, -65], "900 K": [-582, -386, -205, -89]}, "second": {"300 K": [-412, -221, -75, -17], "600 K": [-506, -310, -136, -29], "900 K": [-562, -365, -180, -40]}, "third": {"300 K": [-406, -215, -68, -21], "600 K": [-497, -302, -129, -37], "900 K": [-554, -359, -176, -50]}}, "conductivity_over_relaxation_time_1e18_per_ohm_m_s": {"300 K": [0.078, 0.77, 7.3, 56], "600 K": [0.074, 0.74, 7.0, 54], "900 K": [0.07, 0.69, 6.7, 53]}, "conductivity_over_relaxation_time_by_axis_1e18_per_ohm_m_s": {"best conducting": {"300 K": [0.18, 1.8, 17, 140], "600 K": [0.17, 1.7, 17, 140], "900 K": [0.16, 1.6, 16, 140]}, "second": {"300 K": [0.031, 0.31, 2.8, 15], "600 K": [0.029, 0.28, 2.6, 14], "900 K": [0.026, 0.26, 2.4, 13]}, "third": {"300 K": [0.024, 0.23, 2.0, 11], "600 K": [0.021, 0.21, 1.8, 10], "900 K": [0.018, 0.18, 1.6, 9.2]}}, "undoped_seebeck_coefficient_microvolt_per_K": {"600 K": -330, "900 K": -296}, "undoped_seebeck_coefficient_with_scattering_by_density_of_states_microvolt_per_K": {"600 K": -409, "900 K": -343}, "undoped_seebeck_coefficient_by_axis_microvolt_per_K": {"best conducting": {"600 K": -928, "900 K": -698}, "second": {"600 K": 763, "900 K": 536}, "third": {"600 K": -122, "900 K": -132}}, "undoped_conductivity_over_relaxation_time_1e18_per_ohm_m_s": {"600 K": 1.3e-05, "900 K": 0.0016}, "undoped_conductivity_over_relaxation_time_by_axis_1e18_per_ohm_m_s": {"best conducting": {"600 K": 2.2e-05, "900 K": 0.0029}, "second": {"600 K": 1.1e-05, "900 K": 0.0013}, "third": {"600 K": 5.8e-06, "900 K": 0.00069}}, "undoped_carriers_of_each_sign_per_cm3": {"600 K": 110000000000000.0, "900 K": 1.5e+16}, "fermi_level_above_the_conduction_band_bottom_eV": {"300 K": [-0.06, 0.01, 0.14, 0.47], "600 K": [-0.17, -0.05, 0.11, 0.45], "900 K": [-0.32, -0.13, 0.08, 0.43]}, "conductivity_mass_in_electron_masses": {"300 K": [0.36, 0.36, 0.39, 0.51], "600 K": [0.38, 0.38, 0.4, 0.52], "900 K": [0.41, 0.41, 0.42, 0.53]}, "seebeck_mass_in_electron_masses": {"300 K": [0.54, 0.54, 0.58, 1.1], "600 K": [0.58, 0.58, 0.63, 1.0], "900 K": [0.64, 0.64, 0.69, 0.96]}, "highest_power_factor_over_relaxation_time_1e10_W_per_m_K2_s": {"300 K": 5.7, "600 K": 20, "900 K": 37}, "doping_at_that_power_factor_per_cm3": {"300 K": 1e+21, "600 K": 1e+21, "900 K": 8e+20}, "seebeck_coefficient_at_that_power_factor_microvolt_per_K": {"300 K": -32, "600 K": -60, "900 K": -92}, "with_a_coefficient_of_at_least_100_microvolt_per_K": {"highest_power_factor_over_relaxation_time_1e10_W_per_m_K2_s": {"300 K": 4.7, "600 K": 16, "900 K": 36}, "doping_at_that_power_factor_per_cm3": {"300 K": 4e+19, "600 K": 2e+20, "900 K": 6e+20}, "seebeck_coefficient_at_that_power_factor_microvolt_per_K": {"300 K": -123, "600 K": -100, "900 K": -101}}, "gap_of_these_bands_eV": 1.3}, "structure": {"cell": {"a": 7.555, "b": 7.127, "c": 9.043, "beta": 107.29}, "sites": [["Ba", "2e", 0.1939, 0.25, 0.0459], ["Ba", "2e", 0.2152, 0.25, 0.5581], ["Sn", "2e", 0.7649, 0.25, 0.6876], ["Te", "2e", 0.5903, 0.25, 0.3791], ["Te", "2e", 0.6083, 0.25, 0.921], ["S", "4f", 0.0124, 0.0034, 0.2582]], "relaxed_in": "r²SCAN+rVV10", "starting_structure": "a guess, made by putting other elements into another crystal's structure, and relaxing or resizing it with learned potentials"}, "ground_state": {"method": "r²SCAN+rVV10", "program": "dft", "energy_above_hull_meV_per_atom": 0, "magnetic_order": "none"}, "notes_on_the_results": {"notes": ["The bands are r²SCAN's, corrected by a fit to HSE06's own levels at 36 k-points. Near the edges the fit misses a point that is left out of it by about 1 meV, on average.", "The bands have a gap of 1.30 eV, against a gap of 0.92 eV in r²SCAN with spin–orbit coupling.", "Within 0.3 eV of their bottom, the conduction bands have minima at the zone-boundary point k = (0.5, 0, 0) (one valley). Here k is in the reciprocal axes of the conventional cell. Valleys with a barrier of under 15 meV between them count as one. Where two bands cross, the interpolation can make the crossing look like a valley.", "The sums count the calculated bands' states within 1.2 eV of the band edges, with BoltzTraP2's limit on the Fermi function's argument (fd._FD_XMAX) set to 60. For the second set, our script finds the mean squared velocity at each energy in bins of 0.005 meV, on up to eight randomly shifted k-meshes.", "BoltzTraP2 interpolated the bands from 1,358 k-points that symmetry leaves distinct, and misses further points near the edges by about 1 meV. The crystal's lattice planes lie up to 8.6 Å apart, so each k-point near a band edge was put on a line of 12 across the zone, at right angles to those planes. As a check, the sums were repeated with lines of half as many, and with a Fourier series that is smoother from one line to the next, each time with other random shifts. That changes the given tables of Seebeck coefficients and conductivities by 3% or less, with a coefficient's size taken as at least 86 μV/K and at most 500.", "The undoped values hang on the gap, and the coefficient above all on the assumption that electrons and holes have the same relaxation time. At 600 and 900 K they hold only for a perfect crystal, since a real one's defects can outnumber so few carriers. At 300 K so few carriers cross the gap that they aren't given.", "The highest power factor is sought among the dopings of 10¹⁷ to 10²¹ per cm³ that give the coefficient the carriers' own sign, and leave the Fermi level within 0.5 eV of the gap. At 300 and 600 K it is still rising at one of those limits. At 300, 600 and 900 K its coefficient is under 100 μV/K in size, so the carriers' own conduction of heat would leave a poor thermoelectric."]}, "run_times": {"this_property": ["r²SCAN single point (14 atoms, 24 k-points): 14 s on 4 vCPUs (AMD EPYC).", "r²SCAN single point (14 atoms, 90 k-points): 10 s on 16 vCPUs (AMD EPYC).", "r²SCAN single point with band energies (14 atoms, 24 k-points, bands at 76 k-points): 12 s on 16 vCPUs (AMD EPYC).", "r²SCAN single point with band energies, 2 runs (14 atoms, 24 k-points): 17 s (bands at 10 k-points) and 20 s (bands at 21 k-points) on 4 vCPUs (AMD EPYC).", "r²SCAN+SOC single point with band energies, 8 runs (14 atoms, 24 k-points): from 16 s (bands at 6 k-points) to 2.7 min (bands at 97 k-points) on 16 vCPUs, summing to 8.4 min.", "Gaussian-process model of a hybrid's correction to the bands, 3 runs: 1 to 2 s each on 4 vCPUs (AMD EPYC), summing to 5 s.", "HSE06+SOC single point with band energies, 3 runs (14 atoms, 12 k-points, light settings): from 1.8 min to 2.5 min (both of those: bands at 9 k-points) on 32 vCPUs (Intel Xeon), summing to 6.3 min.", "r²SCAN+SOC single point with band energies, 11 runs (14 atoms, 24 k-points, bands at 92 k-points): 67 s to 3.5 min each on 16 vCPUs (Intel Xeon), summing to 24 min.", "BoltzTraP2, band interpolation and Boltzmann transport, 3 runs (14 atoms, 7 bands): from 16 s to 36 s (both of those: 1,358 irreducible k-points) on 4 vCPUs (AMD EPYC), summing to 78 s.", "BoltzTraP2, band interpolation and search for valleys (14 atoms, 7 bands, 352 irreducible k-points): 7 s on 4 vCPUs (AMD EPYC).", "Together these used 12 vCPU-hours."]}}